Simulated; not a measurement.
{"series": "W clusters on monolayer MoSe₂", "what_changes": "the number of atoms", "about": "These values are gathered from the members' own records, and the series may have further members that aren't given here. A pair of members is compared in the methods that have both. The methods disagree on it if two put it in opposite orders, each by more than any stated margin, and it's otherwise too close to tell if one is within that margin. Signs are counted likewise. A percentage is null where the mean size is within the margin. Agreement between methods doesn't show that they're right.", "quantities": [{"quantity": "heaped less flat, for the whole cluster (positive if flat is lower), in eV", "methods_and_checks": ["Slab DFT in our DFT code, on the lowest flat and heaped clusters that a search with learned potentials and DFT found. Each semilocal method relaxed those, and any hybrid's or VASP's values are single points. A positive binding is a gain. One that breaks or much stretches a bond of the slab counts as reacted, and is used only where no other was found, or where most clusters react. A cluster is heaped if an atom sits on top of others, or stands over 1.2 Å above one and clearly further from the slab, so an upright one counts. Any other is called flat, and can be tilted, puckered or even three-dimensional. Either may be a saddle. This method missed our own marks against measurements. In r²SCAN+rVV10, dimers' binding on metals had a median error of 47% (0.09 eV; always guessing the measured median gives 34%), too strong in 6 of 14, with the right sign in 10 of 11 changes over 0.1 eV. Lone atoms' binding, nearly all on metals, had a median error of 26% (0.53 eV; always guessing the measured median gives 15%), too strong in 21 of 26, with the right sign in 48 of 62 changes over 0.1 eV. Whether the flat cluster of six is the lower gave the observed wetting in 50 of 59 pairs, and wrongly said 'wets' in 9 and 'does not wet' in 0, while guessing that metals alone are wetted gets 50. No nitride, silica or passivated face was among these. The search can miss a form's lowest cluster, and the slab, its mesh or a sheet's cell can be too small. A search of twice the effort from another seed, on 25 random pairs whose surface mostly stays intact, ended over 0.1 eV lower for 8 of 129 structures and as much higher for 1 (by at most 1.2 eV, or 11% of that one's binding against free atoms). It found 6 forms that the first hadn't, and missed 3. With a denser mesh (and a metal one layer thicker) or a wider sheet, the binding per atom of 12 clusters of four against free atoms moved by at most 0.09 eV (2%). Heaped less flat moved by at most 0.11 eV (10% of its mean size), but for one case whose new search missed the lowest heap, by 2.0 eV."], "members": [{"member": "2 atoms", "note": "A reacted structure lies 4.4 eV lower in r²SCAN+rVV10. Its own record lists doubts.", "r²SCAN+rVV10": 0.07, "PBEsol": 0.15, "rev-vdW-DF2": 0.16, "HSE06+D3(BJ)": 0.1}, {"member": "3 atoms", "note": "Its flat form's atoms differ in height by 1.0 Å, so that form isn't a level layer. A reacted structure lies 2.1 eV lower in r²SCAN+rVV10. Its own record lists doubts.", "r²SCAN+rVV10": 0.07, "PBEsol": 0.14, "rev-vdW-DF2": 0.08}, {"member": "4 atoms", "note": "A reacted structure lies 1.1 eV lower in r²SCAN+rVV10. Its own record lists doubts.", "r²SCAN+rVV10": -0.99, "PBEsol": -1.36, "rev-vdW-DF2": -1.06, "HSE06+D3(BJ)": -0.86, "r²SCAN+rVV10 in VASP": -0.98}, {"member": "5 atoms", "note": "Its own record lists doubts.", "r²SCAN+rVV10": -2.51, "PBEsol": -2.57, "rev-vdW-DF2": -2.36}, {"member": "6 atoms", "note": "Its own record lists doubts.", "r²SCAN+rVV10": -3.02, "PBEsol": -3.27, "rev-vdW-DF2": -2.78, "HSE06+D3(BJ)": -2.54}], "agreement": {"margin": 0.05, "all methods": {"on_each_member's_sign": {"agree": 5, "disagree": 0}, "on_each_pair's_order": {"agree": 9, "disagree": 0, "too_close_to_tell": 1}}, "PBEsol against r²SCAN+rVV10": {"on_each_member's_sign": {"agree": 5, "disagree": 0}, "on_each_pair's_order": {"agree": 9, "disagree": 0, "too_close_to_tell": 1}, "mean_difference": -0.106, "mean_absolute_difference_as_percent_of_the_mean_size": 12.5, "mean_absolute_difference_in_changes_between_members_as_percent_of_their_mean_size": 13.9}, "rev-vdW-DF2 against r²SCAN+rVV10": {"on_each_member's_sign": {"agree": 5, "disagree": 0}, "on_each_pair's_order": {"agree": 9, "disagree": 0, "too_close_to_tell": 1}, "mean_difference": 0.084, "mean_absolute_difference_as_percent_of_the_mean_size": 8.4, "mean_absolute_difference_in_changes_between_members_as_percent_of_their_mean_size": 8.7}, "HSE06+D3(BJ) against r²SCAN+rVV10": {"on_each_member's_sign": {"agree": 3, "disagree": 0}, "on_each_pair's_order": {"agree": 3, "disagree": 0}, "mean_difference": 0.213, "mean_absolute_difference_as_percent_of_the_mean_size": 15.7, "mean_absolute_difference_in_changes_between_members_as_percent_of_their_mean_size": 14.6}}}, {"quantity": "binding of the last atom, against a lone adatom, in eV", "methods_and_checks": ["Slab DFT in our DFT code, on the lowest flat and heaped clusters that a search with learned potentials and DFT found. Each semilocal method relaxed those, and any hybrid's or VASP's values are single points. A positive binding is a gain. One that breaks or much stretches a bond of the slab counts as reacted, and is used only where no other was found, or where most clusters react. A cluster is heaped if an atom sits on top of others, or stands over 1.2 Å above one and clearly further from the slab, so an upright one counts. Any other is called flat, and can be tilted, puckered or even three-dimensional. Either may be a saddle. This method missed our own marks against measurements. In r²SCAN+rVV10, dimers' binding on metals had a median error of 47% (0.09 eV; always guessing the measured median gives 34%), too strong in 6 of 14, with the right sign in 10 of 11 changes over 0.1 eV. Lone atoms' binding, nearly all on metals, had a median error of 26% (0.53 eV; always guessing the measured median gives 15%), too strong in 21 of 26, with the right sign in 48 of 62 changes over 0.1 eV. Whether the flat cluster of six is the lower gave the observed wetting in 50 of 59 pairs, and wrongly said 'wets' in 9 and 'does not wet' in 0, while guessing that metals alone are wetted gets 50. No nitride, silica or passivated face was among these. The search can miss a form's lowest cluster, and the slab, its mesh or a sheet's cell can be too small. A search of twice the effort from another seed, on 25 random pairs whose surface mostly stays intact, ended over 0.1 eV lower for 8 of 129 structures and as much higher for 1 (by at most 1.2 eV, or 11% of that one's binding against free atoms). It found 6 forms that the first hadn't, and missed 3. With a denser mesh (and a metal one layer thicker) or a wider sheet, the binding per atom of 12 clusters of four against free atoms moved by at most 0.09 eV (2%). Heaped less flat moved by at most 0.11 eV (10% of its mean size), but for one case whose new search missed the lowest heap, by 2.0 eV."], "members": [{"member": "2 atoms", "note": "A reacted structure lies 4.4 eV lower in r²SCAN+rVV10. Its own record lists doubts.", "r²SCAN+rVV10": 2.54, "HSE06+D3(BJ)": 2.28}, {"member": "3 atoms", "note": "Its flat form's atoms differ in height by 1.0 Å, so that form isn't a level layer. A reacted structure lies 2.1 eV lower in r²SCAN+rVV10. Its own record lists doubts.", "r²SCAN+rVV10": 3.8}, {"member": "4 atoms", "note": "A reacted structure lies 1.1 eV lower in r²SCAN+rVV10. Its own record lists doubts.", "r²SCAN+rVV10": 4.75}, {"member": "5 atoms", "note": "Its own record lists doubts.", "r²SCAN+rVV10": 4.12}, {"member": "6 atoms", "note": "Its own record lists doubts.", "r²SCAN+rVV10": 4.94}]}, {"quantity": "energy per atom over the bulk metal, in eV", "methods_and_checks": ["Slab DFT in our DFT code, on the lowest flat and heaped clusters that a search with learned potentials and DFT found. Each semilocal method relaxed those, and any hybrid's or VASP's values are single points. A positive binding is a gain. One that breaks or much stretches a bond of the slab counts as reacted, and is used only where no other was found, or where most clusters react. A cluster is heaped if an atom sits on top of others, or stands over 1.2 Å above one and clearly further from the slab, so an upright one counts. Any other is called flat, and can be tilted, puckered or even three-dimensional. Either may be a saddle. This method missed our own marks against measurements. In r²SCAN+rVV10, dimers' binding on metals had a median error of 47% (0.09 eV; always guessing the measured median gives 34%), too strong in 6 of 14, with the right sign in 10 of 11 changes over 0.1 eV. Lone atoms' binding, nearly all on metals, had a median error of 26% (0.53 eV; always guessing the measured median gives 15%), too strong in 21 of 26, with the right sign in 48 of 62 changes over 0.1 eV. Whether the flat cluster of six is the lower gave the observed wetting in 50 of 59 pairs, and wrongly said 'wets' in 9 and 'does not wet' in 0, while guessing that metals alone are wetted gets 50. No nitride, silica or passivated face was among these. The search can miss a form's lowest cluster, and the slab, its mesh or a sheet's cell can be too small. A search of twice the effort from another seed, on 25 random pairs whose surface mostly stays intact, ended over 0.1 eV lower for 8 of 129 structures and as much higher for 1 (by at most 1.2 eV, or 11% of that one's binding against free atoms). It found 6 forms that the first hadn't, and missed 3. With a denser mesh (and a metal one layer thicker) or a wider sheet, the binding per atom of 12 clusters of four against free atoms moved by at most 0.09 eV (2%). Heaped less flat moved by at most 0.11 eV (10% of its mean size), but for one case whose new search missed the lowest heap, by 2.0 eV."], "members": [{"member": "2 atoms", "note": "A reacted structure lies 4.4 eV lower in r²SCAN+rVV10. Its own record lists doubts.", "r²SCAN+rVV10": 5.51, "rev-vdW-DF2": 5.18}, {"member": "3 atoms", "note": "Its flat form's atoms differ in height by 1.0 Å, so that form isn't a level layer. A reacted structure lies 2.1 eV lower in r²SCAN+rVV10. Its own record lists doubts.", "r²SCAN+rVV10": 4.66, "PBEsol": 4.51, "rev-vdW-DF2": 4.33}, {"member": "4 atoms", "note": "A reacted structure lies 1.1 eV lower in r²SCAN+rVV10. Its own record lists doubts.", "r²SCAN+rVV10": 4.0, "PBEsol": 3.82, "rev-vdW-DF2": 3.68}, {"member": "5 atoms", "note": "Its own record lists doubts.", "r²SCAN+rVV10": 3.73, "PBEsol": 3.6, "rev-vdW-DF2": 3.45}, {"member": "6 atoms", "note": "Its own record lists doubts.", "r²SCAN+rVV10": 3.42, "PBEsol": 3.25, "rev-vdW-DF2": 3.15}]}]}